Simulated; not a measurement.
{"series": "Local modes of B_As in zinc-blende GaAs, by charge", "what_changes": "the charge", "about": "These values are gathered from the members' own records, and the series may have further members that aren't given here. A pair of members is compared in the methods that have both. The methods disagree on it if two put it in opposite orders, each by more than any stated margin, and it's otherwise too close to tell if one is within that margin. Signs are counted likewise. A percentage is null where the mean size is within the margin. Agreement between methods doesn't show that they're right.", "quantities": [{"quantity": "the harmonic wavenumber of the highest local vibrational mode of the defect's light atoms and their neighbours, in cm⁻¹", "methods_and_checks": ["Plane-wave PAW DFT in VASP, by finite displacements, in cells of 64 to 224 sites. Each method relaxes the defect itself, on one fixed lattice. A mode counts as local only outside the host's phonon bands, so a defect with none may still vibrate faster than one whose mode lies in a gap between them. Another method's value is for the mode that is highest in r²SCAN, though it may not be that method's own highest. It's r²SCAN's value times their ratio, which may be from a smaller cell or fewer k-points. A small v is a vacancy. For modes of heavier atoms, r²SCAN passed a check against 45 measured lines in semiconductors, with none in an oxide. It found no mode for one. Its harmonic values of the rest were 2.0% off on average and 9% at worst, and its changes between defects in one host were 8% off, with the right sign in 269 of the 270 that were over 3%. HSE06 was about 2% off, and PBEsol and RPBE 3 to 4% too low."], "members": [{"member": "-2", "note": "In r²SCAN it lies 106% above the host's phonon bands. The light atom with the largest share is B (92%), which is nearest to Ga at 2.09 Å and Ga at 2.09 Å.", "r²SCAN": 588.0, "HSE06": 594.0, "PBEsol": 576.0, "RPBE": 592.0}, {"member": "0", "note": "In r²SCAN it lies 115% above the host's phonon bands. The light atom with the largest share is B (92%), which is nearest to Ga at 2.09 Å and Ga at 2.09 Å.", "HSE06": 617.0}]}]}